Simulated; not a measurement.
{"series": "Selective deposition: Hf(NMe₂)₄ [tetrakis(dimethylamido)hafnium] on a layer of BuCHCH₂ [1-hexene] on each surface", "what_changes": "the surface", "about": "These values are gathered from the members' own records, and the series may have further members that aren't given here. A pair of members is compared in the methods that have both. The methods disagree on it if two put it in opposite orders, each by more than any stated margin, and it's otherwise too close to tell if one is within that margin. Signs are counted likewise. A percentage is null where the mean size is within the margin. Agreement between methods doesn't show that they're right.", "quantities": [{"quantity": "the whole precursor's adsorption energy on the full layer, in eV", "methods_and_checks": ["Plane-wave PAW DFT on slabs in the DFT code. Learned potentials proposed the structures, r²SCAN+rVV10 converged them, and any other method is a single point on those. Energies have no zero-point terms. Each member has the fastest of its searched reactions, by transition-state theory at 250 °C and 10 Pa, so the sort can change along the series. A product can fall back until its by-product leaves, or until a further step uses it up, which is assumed to take a second. An H atom that splits off an arriving molecule on a metal is assumed not to return. The layer is one packing in a small periodic cell, on an ideal slab, and a missing molecule repeats in every cell. A real layer has a range of gaps, and boundaries and dirt, and can spread aside to make room. A co-reactant can also change it, as by hydrolysing a silane's remaining ligands. So these numbers don't say whether a real film grows. No barrier in a layer has been checked against a measurement. Forty cases on layers were searched again, from another seed and with twice the effort. In r²SCAN+rVV10, 76 bound states moved by 0.06 eV on average (5% of the binding), and three were lower by 0.2 to 0.9 eV. 126 reactions' tops moved by 0.15 eV (13% of their mean distance from the gas's level): 12 were lower by 0.2 to 1.3 eV, and 14 higher by 0.2 to 1.0. So the fastest rate at 250 °C moved over a hundredfold on 17 of 75 faces. Both searches share their potentials and their rules for sites, and can miss the same path. These are calculated steps on ideal slabs, and no forecast of whether or where a film grows, even where the methods agree. A rule that we built on such steps called 22 of 50 published cases of selective deposition rightly (44%), where always saying “no selectivity” gets 25."], "members": [{"member": "bare Ru(0001)", "r²SCAN+rVV10": -0.73, "rev-vdW-DF2": -0.58, "optB88-vdW": -0.96}, {"member": "bare W(110)", "r²SCAN+rVV10": -0.88, "rev-vdW-DF2": -0.78, "optB88-vdW": -1.14}], "agreement": {"margin": 0.1, "all methods": {"on_each_member's_sign": {"agree": 2, "disagree": 0}, "on_each_pair's_order": {"agree": 1, "disagree": 0}}, "rev-vdW-DF2 against r²SCAN+rVV10": {"on_each_member's_sign": {"agree": 2, "disagree": 0}, "on_each_pair's_order": {"agree": 1, "disagree": 0}, "mean_difference": 0.125, "mean_absolute_difference_as_percent_of_the_mean_size": 15.5, "mean_absolute_difference_in_changes_between_members_as_percent_of_their_mean_size": 33.3}, "optB88-vdW against r²SCAN+rVV10": {"on_each_member's_sign": {"agree": 2, "disagree": 0}, "on_each_pair's_order": {"agree": 1, "disagree": 0}, "mean_difference": -0.245, "mean_absolute_difference_as_percent_of_the_mean_size": 30.4, "mean_absolute_difference_in_changes_between_members_as_percent_of_their_mean_size": 20.0}}}, {"quantity": "the energy of the fastest reaction's top on the full layer, from the reactants, in eV", "methods_and_checks": ["Plane-wave PAW DFT on slabs in the DFT code. Learned potentials proposed the structures, r²SCAN+rVV10 converged them, and any other method is a single point on those. Energies have no zero-point terms. Each member has the fastest of its searched reactions, by transition-state theory at 250 °C and 10 Pa, so the sort can change along the series. A product can fall back until its by-product leaves, or until a further step uses it up, which is assumed to take a second. An H atom that splits off an arriving molecule on a metal is assumed not to return. The layer is one packing in a small periodic cell, on an ideal slab, and a missing molecule repeats in every cell. A real layer has a range of gaps, and boundaries and dirt, and can spread aside to make room. A co-reactant can also change it, as by hydrolysing a silane's remaining ligands. So these numbers don't say whether a real film grows. No barrier in a layer has been checked against a measurement. Forty cases on layers were searched again, from another seed and with twice the effort. In r²SCAN+rVV10, 76 bound states moved by 0.06 eV on average (5% of the binding), and three were lower by 0.2 to 0.9 eV. 126 reactions' tops moved by 0.15 eV (13% of their mean distance from the gas's level): 12 were lower by 0.2 to 1.3 eV, and 14 higher by 0.2 to 1.0. So the fastest rate at 250 °C moved over a hundredfold on 17 of 75 faces. Both searches share their potentials and their rules for sites, and can miss the same path. These are calculated steps on ideal slabs, and no forecast of whether or where a film grows, even where the methods agree. A rule that we built on such steps called 22 of 50 published cases of selective deposition rightly (44%), where always saying “no selectivity” gets 25."], "members": [{"member": "bare Ru(0001)", "note": "Hf(NMe₂)₄ → C₈H₂₃HfN₄* + H*, by C–H scission. Somewhere on its path inhibitors have moved across the face, with no barrier calculated for that.", "r²SCAN+rVV10": 1.69, "rev-vdW-DF2": 2.21, "optB88-vdW": 1.82}, {"member": "bare W(110)", "note": "Hf(NMe₂)₄ → C₈H₂₃HfN₄* + H*, by C–H scission. Somewhere on its path inhibitors have moved across the face, with no barrier calculated for that.", "r²SCAN+rVV10": 0.73, "rev-vdW-DF2": 0.91, "optB88-vdW": 0.54}], "agreement": {"margin": 0.1, "all methods": {"on_each_member's_sign": {"agree": 2, "disagree": 0}, "on_each_pair's_order": {"agree": 1, "disagree": 0}}, "rev-vdW-DF2 against r²SCAN+rVV10": {"on_each_member's_sign": {"agree": 2, "disagree": 0}, "on_each_pair's_order": {"agree": 1, "disagree": 0}, "mean_difference": 0.35, "mean_absolute_difference_as_percent_of_the_mean_size": 28.9, "mean_absolute_difference_in_changes_between_members_as_percent_of_their_mean_size": 35.4}, "optB88-vdW against r²SCAN+rVV10": {"on_each_member's_sign": {"agree": 2, "disagree": 0}, "on_each_pair's_order": {"agree": 1, "disagree": 0}, "mean_difference": -0.03, "mean_absolute_difference_as_percent_of_the_mean_size": 13.2, "mean_absolute_difference_in_changes_between_members_as_percent_of_their_mean_size": 33.3}}}, {"quantity": "the whole precursor's adsorption energy on the layer with one molecule missing, in eV", "methods_and_checks": ["Plane-wave PAW DFT on slabs in the DFT code. Learned potentials proposed the structures, r²SCAN+rVV10 converged them, and any other method is a single point on those. Energies have no zero-point terms. Each member has the fastest of its searched reactions, by transition-state theory at 250 °C and 10 Pa, so the sort can change along the series. A product can fall back until its by-product leaves, or until a further step uses it up, which is assumed to take a second. An H atom that splits off an arriving molecule on a metal is assumed not to return. The layer is one packing in a small periodic cell, on an ideal slab, and a missing molecule repeats in every cell. A real layer has a range of gaps, and boundaries and dirt, and can spread aside to make room. A co-reactant can also change it, as by hydrolysing a silane's remaining ligands. So these numbers don't say whether a real film grows. No barrier in a layer has been checked against a measurement. Forty cases on layers were searched again, from another seed and with twice the effort. In r²SCAN+rVV10, 76 bound states moved by 0.06 eV on average (5% of the binding), and three were lower by 0.2 to 0.9 eV. 126 reactions' tops moved by 0.15 eV (13% of their mean distance from the gas's level): 12 were lower by 0.2 to 1.3 eV, and 14 higher by 0.2 to 1.0. So the fastest rate at 250 °C moved over a hundredfold on 17 of 75 faces. Both searches share their potentials and their rules for sites, and can miss the same path. These are calculated steps on ideal slabs, and no forecast of whether or where a film grows, even where the methods agree. A rule that we built on such steps called 22 of 50 published cases of selective deposition rightly (44%), where always saying “no selectivity” gets 25."], "members": [{"member": "bare Ru(0001)", "r²SCAN+rVV10": -1.06, "rev-vdW-DF2": -0.86, "optB88-vdW": -1.36}, {"member": "bare W(110)", "r²SCAN+rVV10": -0.94, "rev-vdW-DF2": -0.79, "optB88-vdW": -1.16}], "agreement": {"margin": 0.1, "all methods": {"on_each_member's_sign": {"agree": 2, "disagree": 0}, "on_each_pair's_order": {"agree": 0, "disagree": 0, "too_close_to_tell": 1}}, "rev-vdW-DF2 against r²SCAN+rVV10": {"on_each_member's_sign": {"agree": 2, "disagree": 0}, "on_each_pair's_order": {"agree": 0, "disagree": 0, "too_close_to_tell": 1}, "mean_difference": 0.175, "mean_absolute_difference_as_percent_of_the_mean_size": 17.5, "mean_absolute_difference_in_changes_between_members_as_percent_of_their_mean_size": 41.7}, "optB88-vdW against r²SCAN+rVV10": {"on_each_member's_sign": {"agree": 2, "disagree": 0}, "on_each_pair's_order": {"agree": 1, "disagree": 0}, "mean_difference": -0.26, "mean_absolute_difference_as_percent_of_the_mean_size": 26.0, "mean_absolute_difference_in_changes_between_members_as_percent_of_their_mean_size": 66.7}}}, {"quantity": "the energy of the fastest reaction's top on the layer with one molecule missing, from the reactants, in eV", "methods_and_checks": ["Plane-wave PAW DFT on slabs in the DFT code. Learned potentials proposed the structures, r²SCAN+rVV10 converged them, and any other method is a single point on those. Energies have no zero-point terms. Each member has the fastest of its searched reactions, by transition-state theory at 250 °C and 10 Pa, so the sort can change along the series. A product can fall back until its by-product leaves, or until a further step uses it up, which is assumed to take a second. An H atom that splits off an arriving molecule on a metal is assumed not to return. The layer is one packing in a small periodic cell, on an ideal slab, and a missing molecule repeats in every cell. A real layer has a range of gaps, and boundaries and dirt, and can spread aside to make room. A co-reactant can also change it, as by hydrolysing a silane's remaining ligands. So these numbers don't say whether a real film grows. No barrier in a layer has been checked against a measurement. Forty cases on layers were searched again, from another seed and with twice the effort. In r²SCAN+rVV10, 76 bound states moved by 0.06 eV on average (5% of the binding), and three were lower by 0.2 to 0.9 eV. 126 reactions' tops moved by 0.15 eV (13% of their mean distance from the gas's level): 12 were lower by 0.2 to 1.3 eV, and 14 higher by 0.2 to 1.0. So the fastest rate at 250 °C moved over a hundredfold on 17 of 75 faces. Both searches share their potentials and their rules for sites, and can miss the same path. These are calculated steps on ideal slabs, and no forecast of whether or where a film grows, even where the methods agree. A rule that we built on such steps called 22 of 50 published cases of selective deposition rightly (44%), where always saying “no selectivity” gets 25."], "members": [{"member": "bare Ru(0001)", "note": "Hf(NMe₂)₄ → C₈H₂₃HfN₄* + H*, by C–H scission.", "r²SCAN+rVV10": 0.12, "rev-vdW-DF2": 0.48, "optB88-vdW": 0.1}, {"member": "bare W(110)", "note": "Hf(NMe₂)₄ → C₈H₂₃HfN₄* + H*, by C–H scission.", "r²SCAN+rVV10": -0.02, "rev-vdW-DF2": 0.18, "optB88-vdW": -0.08}], "agreement": {"margin": 0.1, "all methods": {"on_each_member's_sign": {"agree": 0, "disagree": 0, "too_close_to_tell": 2}, "on_each_pair's_order": {"agree": 1, "disagree": 0}}, "rev-vdW-DF2 against r²SCAN+rVV10": {"on_each_member's_sign": {"agree": 1, "disagree": 0, "too_close_to_tell": 1}, "on_each_pair's_order": {"agree": 1, "disagree": 0}, "mean_difference": 0.28, "mean_absolute_difference_as_percent_of_the_mean_size": null, "mean_absolute_difference_in_changes_between_members_as_percent_of_their_mean_size": 114.3}, "optB88-vdW against r²SCAN+rVV10": {"on_each_member's_sign": {"agree": 0, "disagree": 0, "too_close_to_tell": 2}, "on_each_pair's_order": {"agree": 1, "disagree": 0}, "mean_difference": -0.04, "mean_absolute_difference_as_percent_of_the_mean_size": null, "mean_absolute_difference_in_changes_between_members_as_percent_of_their_mean_size": 28.6}}}]}